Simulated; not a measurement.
{"reaction": "IrCl3 + SiF2 → Ir(SiClF2)Cl2", "what": "Insertion in the gas: SiF2 inserts into the Ir–Cl bond.", "about": "One reaction of two uncharged molecules in the gas. The first is a precursor for atomic layer or chemical vapour deposition, a fragment of one or the product of its earlier exchanges, and the other a co-reactant, etchant, by-product or radical that it may meet. Such reactions run where doses overlap, and are only analogues of those on a surface. The reaction was listed by rule, so the same pair may react faster in another way, and its molecules may never have been made. Each is taken as a monomer, though some, such as BH3 and many of Al's, dimerise. Formulas show which atoms are joined, and no multiple bonds.", "method": {"program": "PySCF 2.15.1, in Gaussian basis sets with density fitting. Elements beyond Kr have scalar-relativistic core potentials, and lighter ones no relativity.", "search": "The learned potential OrbMol-v2 searched each molecule's shapes, conformers and spins. It sought the path from random guesses with the bonds half made, and by drawing the free molecules together, and followed each saddle down on both sides. Isomers of one complex are taken to interconvert freely.", "structures": "The lowest few forms of each molecule and the lowest path's saddles were relaxed in ωB97X-D3(BJ), in def2-TZVP with def2-SVP on C and H. So were that path's intermediates, and the reactants' complex and the deepest one where the potential binds them by over 34 kJ/mol, in one whole spin. That functional also gave the harmonic vibrations (by finite differences), the dipoles, the Mayer bond orders and the Hirshfeld charges, whose free atoms are spherical, spin-restricted Hartree–Fock ones.", "energies": "Single points on those structures in def2-TZVPD, with no counterpoise correction. ωB97M-V is the main method, and each molecule has the spin that is lowest in it. Open shells are unrestricted, and so is a singlet saddle, pair's complex or molecule with a partly filled d shell, where ωB97X-D3(BJ) finds that lower. Those states were tested for stability only in that functional, from which the others start. The d⁰ molecules of Cr, Ru and Os were tested too, unless a doubt says otherwise, but are taken as open shells only where all four functionals prefer that by 8 kJ/mol or more, since exact exchange favours it. Other singlet molecules are restricted and untested. r²SCAN has no exact exchange, and usually puts barriers too low. Spin–orbit coupling is left out, but for the levels of free O, OH and halogen atoms, which are from separate first-order PBE0 runs in our DFT code.", "CCSD(T)": "On restricted Hartree–Fock orbitals with a frozen core, in def2-TZVPP, plus MP2's change on going to def2-QZVPP. It isn't extrapolated to a complete basis. Transition metals' outer s and p shells, and the d shells of Ga to Br and In to I, are correlated in these valence bases with no counterpoise correction, which overbinds their saddles and complexes (by up to 26 kJ/mol, or 39%, in a few tests in MP2).", "thermal_terms": "Ideal gases at 1 bar, of rigid rotors with unscaled harmonic vibrations, each in one conformer. The entropy of modes under about 100 cm⁻¹ is damped by Grimme's formula. All the methods share these terms.", "rates": "Transition-state theory from the free reactants over each saddle, with Eckart's tunnelling. That is in series with their meeting, as hard spheres 5 Å across, and with the products' parting, by detailed balance with such a meeting (or for a single product, with its falling apart at kT/h). They're forward rates, in the limit of high pressure, with any complex in a steady state. An error of 10 kJ/mol changes one eightfold at 300 °C. The shared entropies' error can be tenfold too, and isn't in the spread."}, "known_errors": ["Against measurements on small molecules, ωB97M-V missed three of our five marks. Its reaction enthalpies are off by 7 kJ/mol on average (8%) in 27 cases with no transition metal, which passed, and by 20 (24%) in 14 with one, which missed. Its 16 rates of abstraction are off threefold on average, which passed. Its 12 other rates are off twentyfold, and their changes between like cases by 106%, which missed. The worst are its only two of transition metals: Ti(NMe2)4 with NH3 is ten million times too slow, for no known reason, and Fe(CO)4 with H2, which changes spin, 20,000 times too fast. Its 20 activation energies are off by 7 kJ/mol (42%), which missed. In that order CCSD(T), which lacks that Ti case, is off by 6%, 16%, elevenfold, eightfold and 21%. Four more cases have no calculated rate. Nearly all the rates are of silanes and germanes, and none is of Mo, W, Ru, Rh or Ir, nor of an exchange between centres, a silylation, an addition to an oxo or a transfer of O.", "In 47 random cases with a rate, most of them small, a separate search from other random starts gave one over ten times higher in 1 (2%), by 300,000 times, and over ten times lower in 2.", "DFT refines only the potential's lowest saddle for a stage, unless that fails. "], "molecules": {"IrCl3": {"spin": "triplet", "other_spins_over_it_kJ_mol": {"singlet": {"ωB97M-V": 14.1, "PW6B95-D3(BJ)": 18.3, "PBE0-D3(BJ)": 24.4, "r²SCAN-D4": 32.8}}, "reacting_bonds": ["Ir–Cl 2.18 Å, order 1.14"], "charges_e": ["Ir +0.28"], "dipole_D": 1.08, "symmetry_number": 2}, "SiF2": {"spin": "singlet", "dipole_D": 1.09, "symmetry_number": 2}, "Ir(SiClF2)Cl2": {"spin": "triplet", "other_spins_over_it_kJ_mol": {"singlet, as one determinant that mixes spins (⟨S²⟩ is 0.81 in ωB97M-V), so the pure spin's gap can be twice this": {"ωB97M-V": 18.3, "PW6B95-D3(BJ)": 15.3, "PBE0-D3(BJ)": 17.6, "r²SCAN-D4": 19.7}}, "reacting_bonds": ["Ir–Si 2.30 Å, order 1.05", "Si–Cl 2.02 Å, order 1.23"], "charges_e": ["Ir +0.18", "Si +0.41"], "dipole_D": 1.75, "symmetry_number": 1}}, "the_parted_bond_in_the_product": "Ir–Cl 3.55 Å, order 0.04", "reaction_enthalpy_at_298_K_kJ_mol": {"ωB97M-V": -311.5, "PW6B95-D3(BJ)": -312.5, "PBE0-D3(BJ)": -324.7, "r²SCAN-D4": -334.5, "CCSD(T)": -314.3, "range": "23.0 kJ/mol, 7% of their mean size", "signs": "agree"}, "of_which_zero_point_kJ_mol": 8.5, "reaction_entropy_at_298_K_J_mol_K": -165.6, "ωB97M-V_reaction_free_energy_at_1_bar_kJ_mol": {"100 °C": -249.1, "200 °C": -231.9, "300 °C": -214.7, "400 °C": -197.7}, "paths": [{"whole_spin": "triplet", "tries": 64, "path": "The lowest found. A lower one may exist.", "stages": [{"no_barrier": "On the potential the free reactants can fall together into the product with no barrier. ωB97X-D3(BJ) single points at 23 places on that approach, from -6 to -352 kJ/mol over those molecules in their lowest spins, show none over 4 kJ/mol, though one between two of them wouldn't show, and that functional and basis tend to bind more than ωB97M-V does."}], "lowest_complexes_found": [{"what": "the reactants' complex", "enthalpy_over_the_free_reactants_at_298_K_kJ_mol": {"ωB97M-V": -176.3, "PW6B95-D3(BJ)": -183.7, "PBE0-D3(BJ)": -199.6, "r²SCAN-D4": -215.4, "range": "39.1 kJ/mol, 20% of their mean size", "signs": "agree"}, "entropy_at_298_K_J_mol_K": -166.1, "parting": ["Ir–Cl 2.25 Å, order 0.93"], "forming": ["Ir–Si 2.16 Å, order 1.40", "Si–Cl 3.17 Å, order 0.11"], "charge_on_the_first_reactants_atoms_e": -0.27, "spin_on_them": 1.89}]}], "rates": {"no_saddle": "The methods enter only by the reaction's free energy, so their agreement says nothing of the rate's error.", "°C": [100, 200, 300, 400], "log10_rate_constant_cm3_per_molecule_and_s": {"hard spheres": [-9.5, -9.5, -9.4, -9.4]}, "ωB97M-V_log10_chance_per_collision": [0.0, 0.0, 0.0, 0.0], "ωB97M-V_limited_at_300_°C_by": "the reactants' meeting, so this is only a ceiling, and the need to line up can make the real rate far lower"}, "doubts": ["A single product has to lose its energy in collisions, so at a reactor's low pressure the rate can be far lower, or the product may fall apart in another way.", "An open 5d shell has strong spin–orbit coupling, which is left out, and can move these energies by tens of kJ/mol.", "Some of these results are doubtful; see the notes after them."], "notes_on_the_results": {"doubts": ["CCSD(T) is unsure for Ir(SiClF2)Cl2, whose T1 diagnostic is 0.075."]}, "run_times": ["search over shapes, conformers and spins, with the learned potential OrbMol-v2, 3 runs (3 to 7 atoms): 10 to 50 s each on 4 vCPUs (AMD EPYC, Intel Xeon).", "ωB97X-D3(BJ) relaxations and vibrations, and single points in four functionals, in PySCF, 2 runs (4 to 7 atoms): 2,136 to 6,043 s each on 16 vCPUs (AMD EPYC).", "ωB97X-D3(BJ) relaxations and vibrations, and single points in four functionals, in PySCF (3 atoms): 40 s on 4 vCPUs (AMD EPYC).", "search for a reaction's path, with the learned potential OrbMol-v2 (7 atoms): 105 s on 16 vCPUs (AMD EPYC).", "ωB97X-D3(BJ) single points along a path, in PySCF (7 atoms): 2,621 s on 8 vCPUs (Intel Xeon).", "ωB97X-D3(BJ) relaxation of a complex, its vibrations, and single points in four functionals, in PySCF (7 atoms): 1,085 s on 8 vCPUs (Intel Xeon).", "CCSD(T) in a triple-zeta basis, and MP2 in that and a quadruple-zeta one, in PySCF (4 atoms): 628 s on 8 vCPUs (AMD EPYC).", "CCSD(T) in a triple-zeta basis, and MP2 in that and a quadruple-zeta one, in PySCF (3 atoms): 43 s on 4 vCPUs (AMD EPYC).", "CCSD(T) in a triple-zeta basis, and MP2 in that and a quadruple-zeta one, in PySCF (7 atoms): 9,167 s on 16 vCPUs (AMD EPYC)."]}